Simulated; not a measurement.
{"film": "amorphous In–Zn oxide (In:Zn = 1:3)", "defect": "one H in an oxygen vacancy", "series": "Single H atoms in oxygen vacancies in amorphous In–Zn oxide (In:Zn = 1:3), from site to site", "method": "Plane-wave PAW DFT in our DFT code, at the one k-point (¼, ¼, ¼) and at the film's own fixed lattice. r²SCAN found the structures, with the middle of a smooth cutoff at 330 eV in the searches and then at 540 eV. HSE06, DD-PBE0 and HISS are single points at those structures, at 510 eV. DD-PBE0 has 1/ε∞ = 0.252 of exact exchange, by the film's calculated ε∞, and HISS is a double range-separated hybrid. An even number of electrons was relaxed without spin, and then tested for a lower magnetic state in r²SCAN, but in the hybrids only at saddles with a narrow gap. \"HSE06, relaxed\" is no single point, but has each structure converged again in HSE06. At each charge DFT relaxed starting structures about the site, and for a full shell that stayed there a learned potential proposed more. The lowest form at the site was taken, which needn't be the lowest in the cell. Where hops were searched, it then settled, step by step, into any lower minimum that it reaches with its electrons kept, either over less than 0.2 eV or, if that minimum is no hop away, by a way no higher than its lowest hop. Values are for the settled form unless they say otherwise. Only forms with the H on metal were searched, and a hydroxyl beside trapped electrons may lie lower. Further electrons count as the defect's if a metal within 4.2 Å of the H has a good share of them, so their trap may be a new bond beside it. Some starts at −1 moved metals or an O by 1 to 3 Å to make room for one, and how fast such a form arises is unknown. The learned potential followed up only the first round of those starts, and only where that gave a new or lower form. A hop moves an O or H by over 1.5 Å to another site, or changes what an H is bonded to. It keeps any trapped electrons at every minimum and saddle on its way, and in r²SCAN has a barrier back of at least 0.15 eV. Its barrier is r²SCAN's highest saddle over the start, with no zero-point energy or correction for images. Where it has several, those within 0.1 eV of that one were tested too, and some lower ones, as where its prefactor is large. Its rate adds the waiting time over any of them that lengthens the wait by a quarter or more in some method. An untested one may still be the slowest. A rate is along that one way, and counts no time in any minimum but the start. A hop's end may fall further. A single hop may be undone, so these aren't the activation energies of diffusion. Climbing-image nudged elastic bands (NEBs) ran towards the likeliest neighbouring minima. A saddle was sought at each hump, and any that converged was relaxed down both sides, until saddles, or NEBs with no hump, joined the two ends, or a few rounds had run. The lowest hops found are given, with each sort of end in turn. Rates are from harmonic transition-state theory with quantum modes and no thermal expansion, times Skodje and Truhlar's tunnelling factor for a parabolic barrier. A prefactor is one saddle's rate divided by exp(−barrier/kT), so it includes the zero-point energy, which the barrier leaves out. Every method's rate has r²SCAN's prefactor, in which any other mode within 15 cm⁻¹ of zero counts as 15. The modes are the whole cell's, at the lower cutoff. Structures and charges are r²SCAN's. In, Ga and Zn count as bonded to O within 2.65, 2.35 and 2.5 Å, and to H within 2.45, 2.2 and 2.25. A bond to O is broken or made if it passes that by 0.15 Å on both sides. Coordinates are in Å from the O, the vacant site, the H or the middle of two H.", "film's_making": "The film is modelled by 7 cubic, periodic and stoichiometric cells of 153 atoms, with no surface and no hydrogen of their own. A learned potential cooled each from a melt, at 30 K/ps from 1,900 to 700 K, at no pressure. Most compositions were cooled more slowly, but those like this one then tend to crystallise. 3 more of this film's cells were dropped for beginning to crystallise. r²SCAN relaxed the cells to zero pressure, though a cube keeps a shear stress of about 1 GPa, and aged them: it put a vacancy (neutral, and +2) or a proton at each O, or a hydride beside each metal atom, relaxed, undid that and relaxed again, and kept any form that was over 0.04 eV lower with no O–O or metal–metal bond. A wider search can still find lower ones. A sputtered or ALD film isn't made so, and its structure may differ.", "known_errors": "At 34 sites r²SCAN's search was repeated with twice the effort and another seed. Of their 50 lowest barriers, 37 stayed within 0.05 eV. The rest moved by a median of 24%, and three several-fold, mostly as the defect began in another form. At the full cutoff and with opposite finite differences, 12 hops' r²SCAN prefactors moved by 0.08 of a decade (root mean square; 20%), but the harmonic approximation itself wasn't tested. Converged again in cells eight times as large, in r²SCAN at the lower cutoff, 61 barriers moved by 0.10 eV (root mean square; 12% of their mean), and most where the defect rearranges the film widely. Nine more had saddles whose filled level lay over r²SCAN's conduction edge or within 0.3 eV of it, and at least four of those ionised. Even with their electrons kept at the defect, the nine fell by 25% on average (17% in HSE06 at those structures), and two by over 75%. At the same structures, 31 r²SCAN barriers differed in VASP by 0.05 eV (root mean square; 6%). Against the RPA at the same structures, 36 barriers of defects with H were on average 12% lower in r²SCAN, and 7 to 8% in HSE06 and DD-PBE0, while HISS's scattered by 12%. For 24 of bare vacancies, the root mean square difference was 5% in HSE06 and DD-PBE0, 10% in r²SCAN and 14% in HISS.", "lab_check": "We found no measured barrier or rate that is known to be this defect's, so these values are unchecked. Models of films' anneals and transistors' drift that were built on like calculations have missed their tests against measurements.", "cell": {"atoms": "In18 Zn54 O81", "side_Å": 12.4, "film's_density_g/cm³": 6.03}, "site": "cell 5, site 138 (In3Zn), an O that was chosen at random, apart from its cell's others", "charges": [{"charge": "+1", "start": {"vacant_O_site_in_the_perfect_film": {"its_metals_(and_how_many_O_each_has)": "In at 2.08 Å (5 O), In at 2.11 Å (5 O), Zn at 2.15 Å (4 O), In at 2.35 Å (6 O)", "Bader_charge_e": -1.25, "electron's_potential_energy_over_the_mean_at_O_eV": -0.06}, "hydrogen_is": "H on metal", "hydrogen": [{"nearest_O_Å": 2.377, "its_metals": "In at 1.81 Å (4 O), In at 2.09 Å (4 O)", "Bader_charge_e": -0.4}]}, "search": "36 relaxations at neighbouring places, 24 NEBs and 35 saddles", "ionising": "It can give electrons to the conduction band, as it becomes a hydroxyl. In r²SCAN the lowest such way found has its top 1.00 eV over the start. That is only an upper bound, and has no rate, since the band lies well over its true edge at this k-point.", "hops": [{"hop": "from H on metal to a hydroxyl", "saddles_on_the_way": 1, "H_moves_Å": [1.77], "film's_change": {"furthest_move": "O by 0.22 Å"}, "saddle": {"its_unstable_mode_moves_most": "H", "hydrogen": [{"nearest_O_Å": 1.483, "its_metals": "In at 1.97 Å (4 O), In at 2.22 Å (4 O)", "Bader_charge_e": -0.1}], "atoms_within_3.5_Å_of_the_moving_H_xyz": "H 0.00 0.00 0.00; O 0.36 -1.38 -0.40; In -1.66 1.05 -0.14; In 1.19 1.56 -1.03; O -2.13 -0.39 -1.63; In -0.24 -1.11 -2.49; Zn 1.27 -0.75 2.32; Zn -0.49 -2.89 0.44; O 0.97 1.20 2.56; O 2.78 0.15 -1.21; O -0.58 2.71 -1.38; In 2.44 -1.87 -0.79; O 0.64 0.83 -3.06; O -3.29 0.05 0.96; O 2.69 -1.62 1.46; O -1.34 -2.34 2.18", "imaginary_wavenumber_cm⁻¹": 1156}, "end": {"hydrogen_is": "a hydroxyl", "hydrogen": [{"nearest_O_Å": 0.979, "next_O_Å": 2.79, "between_those_O_Å": 2.92, "nearest_O's_metals": "Zn at 1.95 Å (4 O), In at 2.22 Å (6 O), In at 2.27 Å (5 O)", "Bader_charge_e": 0.51}], "trapped_electrons": {"of_the_highest_filled_level": "In with 4 O has 16% (and gains 0.65 e), In with 4 O has 9% (and gains 0.33 e)", "closest_of_those_metals": "In–In at 2.89 Å, against 3.06 in the perfect film"}}, "end_over_the_start_eV": {"r²SCAN": -0.27, "HSE06": -0.32, "DD-PBE0": -0.31, "HISS": -0.22, "HSE06, relaxed": -0.32}, "barrier_eV": {"r²SCAN": 0.55, "HSE06": 0.61, "DD-PBE0": 0.62, "HISS": 0.79, "HSE06, relaxed": 0.61}, "barrier's_range_across_methods": {"eV": 0.23, "percent_of_their_mean": 37}, "zero-point_change_eV": -0.07, "rates": {"100 °C": {"prefactor_THz": 160.0, "log10_of_the_rate_per_second": {"r²SCAN": 6.7, "HSE06": 6.0, "DD-PBE0": 5.8, "HISS": 3.6, "HSE06, relaxed": 6.0}, "range_in_decades": 3.2, "H's_rate_over_D's": 3.2}, "250 °C": {"prefactor_THz": 64.0, "log10_of_the_rate_per_second": {"r²SCAN": 8.5, "HSE06": 8.0, "DD-PBE0": 7.8, "HISS": 6.2, "HSE06, relaxed": 7.9}, "range_in_decades": 2.3, "H's_rate_over_D's": 2.0}, "400 °C": {"prefactor_THz": 45.0, "log10_of_the_rate_per_second": {"r²SCAN": 9.5, "HSE06": 9.1, "DD-PBE0": 9.0, "HISS": 7.8, "HSE06, relaxed": 9.1}, "range_in_decades": 1.8, "H's_rate_over_D's": 1.7}}}, {"hop": "from H on metal to a hydroxyl", "saddles_on_the_way": 1, "H_moves_Å": [1.38], "film's_change": {"furthest_move": "Zn by 0.84 Å", "move_over_0.5_Å": "1 Zn", "bonds_broken": "1 Zn–O", "bonds_made": "1 Zn–O"}, "saddle": {"its_unstable_mode_moves_most": "H", "hydrogen": [{"nearest_O_Å": 1.387, "next_O_Å": 2.92, "between_those_O_Å": 3.72, "nearest_O's_metals": "Zn at 2.08 Å (3 O), In at 2.20 Å (5 O), In at 2.26 Å (6 O), Zn at 2.28 Å (4 O)", "its_metals": "In at 2.04 Å (4 O)", "Bader_charge_e": 0.02}], "atoms_within_3.5_Å_of_the_moving_H_xyz": "H 0.00 0.00 0.00; O 0.78 0.05 1.14; In -1.67 -0.07 -1.17; In -0.25 1.97 1.46; Zn 1.03 -2.01 1.03; In 1.12 0.48 -2.25; O 0.30 -2.45 -1.57; O -2.13 0.98 1.78; O -0.63 1.60 -2.57; O 2.56 1.52 -1.14; In 2.80 1.08 1.20; O -1.24 3.24 0.17", "imaginary_wavenumber_cm⁻¹": 1257}, "end": {"hydrogen_is": "a hydroxyl", "hydrogen": [{"nearest_O_Å": 0.983, "next_O_Å": 2.94, "between_those_O_Å": 3.03, "nearest_O's_metals": "Zn at 2.11 Å (4 O), In at 2.17 Å (5 O), In at 2.26 Å (6 O)", "Bader_charge_e": 0.52}], "trapped_electrons": {"of_the_highest_filled_level": "In with 4 O has 17% (and gains 0.65 e), In with 4 O has 8% (and gains 0.31 e)", "closest_of_those_metals": "In–In at 2.87 Å, against 3.06 in the perfect film"}}, "end_over_the_start_eV": {"r²SCAN": 0.12, "HSE06": 0.12, "DD-PBE0": 0.14, "HISS": 0.34, "HSE06, relaxed": 0.12}, "barrier_eV": {"r²SCAN": 0.69, "HSE06": 0.79, "DD-PBE0": 0.8, "HISS": 1.08, "HSE06, relaxed": 0.79}, "barrier's_range_across_methods": {"eV": 0.39, "percent_of_their_mean": 47}, "zero-point_change_eV": -0.12, "rates": {"100 °C": {"prefactor_THz": 13000.0, "log10_of_the_rate_per_second": {"r²SCAN": 6.8, "HSE06": 5.5, "DD-PBE0": 5.3, "HISS": 1.6, "HSE06, relaxed": 5.5}, "range_in_decades": 5.2, "H's_rate_over_D's": 3.9}, "250 °C": {"prefactor_THz": 3500.0, "log10_of_the_rate_per_second": {"r²SCAN": 8.9, "HSE06": 8.0, "DD-PBE0": 7.8, "HISS": 5.2, "HSE06, relaxed": 8.0}, "range_in_decades": 3.7, "H's_rate_over_D's": 2.2}, "400 °C": {"prefactor_THz": 2200.0, "log10_of_the_rate_per_second": {"r²SCAN": 10.2, "HSE06": 9.5, "DD-PBE0": 9.3, "HISS": 7.3, "HSE06, relaxed": 9.4}, "range_in_decades": 2.9, "H's_rate_over_D's": 1.8}}, "notes": ["Its prefactor is unusually large, as the modes are much softer at the saddle. The harmonic rate may be too high."]}, {"hop": "H moves among the metals", "saddles_on_the_way": 2, "H_moves_Å": [3.34], "film's_change": {"furthest_move": "O by 1.25 Å", "move_over_0.5_Å": "5 O and 3 Zn", "bonds_broken": "2 In–O and 3 Zn–O", "bonds_made": "2 In–O and 4 Zn–O"}, "saddle": {"its_unstable_mode_moves_most": "H", "hydrogen": [{"nearest_O_Å": 2.391, "its_metals": "Zn at 1.79 Å (4 O), Zn at 1.90 Å (4 O)", "Bader_charge_e": -0.41}], "atoms_within_3.5_Å_of_the_moving_H_xyz": "H 0.00 0.00 0.00; Zn -0.18 -1.13 1.38; Zn 1.79 -0.34 -0.52; O -0.16 -2.34 -0.49; O 1.77 -0.88 1.57; Zn -1.97 -1.53 -0.62; O 2.08 1.58 0.09; O -1.01 2.37 0.49; O -2.21 0.27 -1.52; Zn -2.54 1.00 0.44; In -0.61 1.19 -2.61; O 1.29 0.09 -2.70; Zn 2.12 0.96 2.06; O -2.93 -0.90 1.06; O -0.94 -0.64 3.14; In 0.93 3.31 0.20", "imaginary_wavenumber_cm⁻¹": 73}, "end": {"hydrogen_is": "H on metal", "hydrogen": [{"nearest_O_Å": 2.448, "its_metals": "Zn at 1.62 Å (3 O), Zn at 1.80 Å (4 O), Zn at 2.05 Å (5 O)", "Bader_charge_e": -0.41}]}, "end_over_the_start_eV": {"r²SCAN": 0.77, "HSE06": 0.87, "DD-PBE0": 0.87, "HISS": 0.97, "HSE06, relaxed": 0.86}, "barrier_eV": {"r²SCAN": 1.1, "HSE06": 1.22, "DD-PBE0": 1.23, "HISS": 1.42, "HSE06, relaxed": 1.22}, "barrier's_range_across_methods": {"eV": 0.32, "percent_of_their_mean": 26}, "zero-point_change_eV": -0.08, "rates": {"100 °C": {"prefactor_THz": 360.0, "log10_of_the_rate_per_second": {"r²SCAN": -0.3, "HSE06": -2.0, "DD-PBE0": -2.0, "HISS": -4.6, "HSE06, relaxed": -2.0}, "range_in_decades": 4.3, "H's_rate_over_D's": 1.2}, "250 °C": {"prefactor_THz": 260.0, "log10_of_the_rate_per_second": {"r²SCAN": 3.8, "HSE06": 2.6, "DD-PBE0": 2.6, "HISS": 0.8, "HSE06, relaxed": 2.6}, "range_in_decades": 3.1, "H's_rate_over_D's": 1.2}, "400 °C": {"prefactor_THz": 230.0, "log10_of_the_rate_per_second": {"r²SCAN": 6.1, "HSE06": 5.2, "DD-PBE0": 5.2, "HISS": 3.7, "HSE06, relaxed": 5.2}, "range_in_decades": 2.4, "H's_rate_over_D's": 1.1}}}]}], "note_on_the_runs": "A run of rough relaxations has up to four, with the time of all and the steps of the longest.", "run_times": ["rough r²SCAN relaxations of a search, in our DFT code, 9 runs (153 atoms): 283 to 529 s each on 8 vCPUs (AMD EPYC).", "rough r²SCAN bands, with their saddles and descents, in our DFT code, 24 runs (153 atoms): 230 to 2,070 s each on 8 vCPUs (AMD EPYC, Intel Xeon).", "r²SCAN saddle search and single point, in our DFT code, 4 runs (153 atoms): 223 to 301 s each on 8 vCPUs (AMD EPYC, Intel Xeon).", "single points in HSE06, DD-PBE0, HISS, with the search for lower states, in our DFT code, 6 runs (153 atoms): 33 to 86 s each on one H200.", "HSE06 saddle search and single point, in our DFT code, 3 runs (153 atoms): 24 to 38 s each on one H200.", "r²SCAN relaxation and single point, in our DFT code, 3 runs (153 atoms): 156 to 226 s each on 8 vCPUs (AMD EPYC).", "HSE06 relaxation and single point, in our DFT code, 3 runs (153 atoms): 19 to 24 s each on one H200.", "the whole cell's rough r²SCAN force constants, by finite differences, in our DFT code, 4 runs (153 atoms): 129 to 131 s each on one H200."]}